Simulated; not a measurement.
{"series": "The (111) films of Al (fcc), with N on the upper face", "what_changes": "the thickness", "about": "These values are gathered from the members' own records, and the series may have further members that aren't given here. A pair of members is compared in the methods that have both. The methods disagree on it if two put it in opposite orders, each by more than any stated margin, and it's otherwise too close to tell if one is within that margin. Signs are counted likewise. A percentage is null where the mean size is within the margin. Agreement between methods doesn't show that they're right.", "quantities": [{"quantity": "the ballistic conductance per area along [10-1], in 1/(fΩ m²)", "methods_and_checks": ["Plane-wave DFT in VASP, for perfect, free-standing cuts through the crystal, relaxed in r²SCAN, and scaled to each other method's lattice. The cover has one atom in every 2 repeats of the bare film, or 7.3 per nm². It's perfectly ordered, so it changes the bands but scatters nothing. Its atoms lie 2.8 Å apart, in rows that are 4.9 Å apart and run at 60° to [10-1] and 30° to [1-21]. Sizes are nominal. The ballistic conductance counts the open channels at 300 K, and isn't a resistivity. It hasn't been checked against measurements."], "members": [{"member": "0.69 nm, of Al6N", "note": "Another buckling of this thin film may be slightly lower, and could have other conductances and another work function. An atom moved by 0.9 Å from the bare film, so this has partly rebuilt itself, and may no longer have the named faces or the crystal's packing.", "r²SCAN": 0.872, "PBEsol": 0.872, "RPBE": 0.859}, {"member": "1.15 nm, of Al10N", "r²SCAN": 0.755, "PBEsol": 0.754, "RPBE": 0.735}], "agreement": {"margin": 0.04, "all methods": {"on_each_member's_sign": {"agree": 2, "disagree": 0}, "on_each_pair's_order": {"agree": 1, "disagree": 0}}, "PBEsol against r²SCAN": {"on_each_member's_sign": {"agree": 2, "disagree": 0}, "on_each_pair's_order": {"agree": 1, "disagree": 0}, "mean_difference": -0.0005, "mean_absolute_difference_as_percent_of_the_mean_size": 0.1, "mean_absolute_difference_in_changes_between_members_as_percent_of_their_mean_size": 0.9}, "RPBE against r²SCAN": {"on_each_member's_sign": {"agree": 2, "disagree": 0}, "on_each_pair's_order": {"agree": 1, "disagree": 0}, "mean_difference": -0.0165, "mean_absolute_difference_as_percent_of_the_mean_size": 2.0, "mean_absolute_difference_in_changes_between_members_as_percent_of_their_mean_size": 6.0}}}, {"quantity": "the ballistic conductance per area along [1-21], in 1/(fΩ m²)", "methods_and_checks": ["Plane-wave DFT in VASP, for perfect, free-standing cuts through the crystal, relaxed in r²SCAN, and scaled to each other method's lattice. The cover has one atom in every 2 repeats of the bare film, or 7.3 per nm². It's perfectly ordered, so it changes the bands but scatters nothing. Its atoms lie 2.8 Å apart, in rows that are 4.9 Å apart and run at 60° to [10-1] and 30° to [1-21]. Sizes are nominal. The ballistic conductance counts the open channels at 300 K, and isn't a resistivity. It hasn't been checked against measurements."], "members": [{"member": "0.69 nm, of Al6N", "note": "Another buckling of this thin film may be slightly lower, and could have other conductances and another work function. An atom moved by 0.9 Å from the bare film, so this has partly rebuilt itself, and may no longer have the named faces or the crystal's packing.", "r²SCAN": 0.971, "PBEsol": 0.957, "RPBE": 0.937}, {"member": "1.15 nm, of Al10N", "r²SCAN": 0.86, "PBEsol": 0.852, "RPBE": 0.831}], "agreement": {"margin": 0.04, "all methods": {"on_each_member's_sign": {"agree": 2, "disagree": 0}, "on_each_pair's_order": {"agree": 1, "disagree": 0}}, "PBEsol against r²SCAN": {"on_each_member's_sign": {"agree": 2, "disagree": 0}, "on_each_pair's_order": {"agree": 1, "disagree": 0}, "mean_difference": -0.011, "mean_absolute_difference_as_percent_of_the_mean_size": 1.2, "mean_absolute_difference_in_changes_between_members_as_percent_of_their_mean_size": 5.4}, "RPBE against r²SCAN": {"on_each_member's_sign": {"agree": 2, "disagree": 0}, "on_each_pair's_order": {"agree": 1, "disagree": 0}, "mean_difference": -0.0315, "mean_absolute_difference_as_percent_of_the_mean_size": 3.4, "mean_absolute_difference_in_changes_between_members_as_percent_of_their_mean_size": 4.5}}}, {"quantity": "the adsorption energy over half a molecule, in eV", "methods_and_checks": ["Plane-wave DFT in VASP, for perfect, free-standing cuts through the crystal, relaxed in r²SCAN, and scaled to each other method's lattice. The cover has one atom in every 2 repeats of the bare film, or 7.3 per nm². It's perfectly ordered, so it changes the bands but scatters nothing. Its atoms lie 2.8 Å apart, in rows that are 4.9 Å apart and run at 60° to [10-1] and 30° to [1-21]. Sizes are nominal. The ballistic conductance counts the open channels at 300 K, and isn't a resistivity. It hasn't been checked against measurements."], "members": [{"member": "0.69 nm, of Al6N", "note": "Another buckling of this thin film may be slightly lower, and could have other conductances and another work function. An atom moved by 0.9 Å from the bare film, so this has partly rebuilt itself, and may no longer have the named faces or the crystal's packing.", "r²SCAN": -1.41, "PBEsol": -1.3, "RPBE": -0.84}, {"member": "1.15 nm, of Al10N", "r²SCAN": -1.47, "PBEsol": -1.39, "RPBE": -0.92}], "agreement": {"margin": 0.03, "all methods": {"on_each_member's_sign": {"agree": 2, "disagree": 0}, "on_each_pair's_order": {"agree": 1, "disagree": 0}}, "PBEsol against r²SCAN": {"on_each_member's_sign": {"agree": 2, "disagree": 0}, "on_each_pair's_order": {"agree": 1, "disagree": 0}, "mean_difference": 0.095, "mean_absolute_difference_as_percent_of_the_mean_size": 6.6, "mean_absolute_difference_in_changes_between_members_as_percent_of_their_mean_size": 50.0}, "RPBE against r²SCAN": {"on_each_member's_sign": {"agree": 2, "disagree": 0}, "on_each_pair's_order": {"agree": 1, "disagree": 0}, "mean_difference": 0.56, "mean_absolute_difference_as_percent_of_the_mean_size": 38.9, "mean_absolute_difference_in_changes_between_members_as_percent_of_their_mean_size": 33.3}}}]}